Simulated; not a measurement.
{"property": "how strain changes a point defect's energies", "host": "zinc-blende GaAs", "formula": "GaAs", "defect": "Mg on a site of Ga paired with Si on a site of Ga", "symbol": "Mg_Ga–Si_Ga", "method": "Plane-wave PAW DFT, in a supercell of 256 sites with one k-point away from Γ, Gaussian smearing of 0.01 eV and no symmetry, at 0 K and without vibrations, dispersion or spin–orbit coupling. Each charge starts from its own lowest site, structure and spin, which a search of many sites, rebonded shapes and random moves had found in r²SCAN and HSE06, without strain and with an older build. HSE06 relaxed the atoms to 0.005 eV/Å without strain, and to 0.01 at each strain of the series. DD-r²SCAN and r²SCAN each moved the atoms again, without strain. Each method has its own lattice and elastic constants, and its cutoff's middle is 390 eV in HSE06, 450 eV in DD-r²SCAN and 450 eV in r²SCAN. DD-r²SCAN is a dielectric-dependent global hybrid on r²SCAN, whose 8.6% of exact exchange is the inverse of r²SCAN's optical permittivity. G₀W₀ gives only the slope of the host's gap, on r²SCAN's orbitals and lattice and among 6×6×6 k-points, and warned that its gap or screening isn't converged. Each relaxed cell was searched for lower electronic states. A strained one starts from the unstrained structure and magnetic order, so another form may come lower under strain. Dipoles come from the stress less the perfect supercell's, averaged over the defect's own symmetry.", "known_error": "Against measurements, and as a share of their mean size, HSE06 missed the volumes of 12 dopants in Si, Ge, GaAs and diamond by 20% on average, the pressure shifts of 16 levels in Si, Ge, GaAs and InP by 19%, and the traceless dipoles of 6 defects in Si and diamond by 26%, with every clear sign right. Most of those levels' shifts are largely the band's own. No other host was checked, and so no oxide or nitride.", "definitions": "Strain and stress are positive in tension. The conventional cell's a lies along x and its b in the plane of x and y, and tensors are listed as xx, yy, zz, yz, xz and xy. The elastic dipole is minus the formation energy's slope in the strain, with the atoms' chemical potentials fixed. The relaxation volume is that energy's slope in the pressure, where 1 Å³ is 6.24 meV/GPa. It's the crystal's change of volume at a fixed number of sites. An atom's listed neighbours are only its nearest, and may leave out bonds that are over about a tenth longer. Under biaxial strain the crystal is a film on the named plane with a free face, and under uniaxial stress a bar along the named direction with free sides, both by linear elasticity. Slopes are for the printed orientation under each equivalent plane or direction. The series takes at each sign the one that lowers the energy most, as if the defect could turn.", "notes": [], "host_crystal": {"space_group": "F-43m", "a_b_c_Å": {"HSE06": [5.684, 5.684, 5.684], "DD-r²SCAN": [5.658, 5.658, 5.658], "r²SCAN": [5.668, 5.668, 5.668]}, "volume_per_atom_Å3": {"HSE06": 22.95, "DD-r²SCAN": 22.64, "r²SCAN": 22.76}, "bulk_modulus_GPa": {"HSE06": 72, "DD-r²SCAN": 75, "r²SCAN": 72}, "elastic_constants_in_HSE06_GPa": {"C11": 117, "C12": 50, "C44": 60}, "band_gap_eV": {"HSE06": 1.28, "DD-r²SCAN": 1.4, "r²SCAN": 0.96}, "gap_under_pressure_meV_per_GPa": {"HSE06": 117.0, "DD-r²SCAN": 113.9, "r²SCAN": 110.7, "G₀W₀": 123.9}}, "states": [{"charge": 0, "net_spin_μB": 0, "structure_in_HSE06": {"point_group_within_0.04_Å": "m", "in_words": "One Si has 4 As at 2.35 to 2.40 Å, and lies on a site of Ga, which in the perfect crystal has 4 neighbours at a mean 2.46 Å. One Mg has 4 As at 2.54 to 2.58 Å, and lies on a site of Ga, which in the perfect crystal has 4 neighbours at a mean 2.46 Å.", "nearest_atoms_Å": ["Si -1.43 -1.43 -0.02", "Mg 1.43 1.43 0.02", "As -0.09 -0.09 -1.41", "As -2.82 -2.82 -1.38", "As -0.03 -2.78 1.39", "As -2.78 -0.03 1.39", "As 2.92 -0.03 1.47", "As -0.03 2.92 1.47", "As 2.89 2.89 -1.46"]}, "Bader_charges_and_volumes_in_HSE06": "Si +1.25 e and 14.3 Å³; Mg +1.57 e and 6.9 Å³; the perfect host's As -0.82 e and 29.4 Å³; the perfect host's Ga +0.82 e and 16.5 Å³", "elastic_dipole_eV": {"HSE06": [1.6, 1.6, 1.0, -0.1, -0.1, 0.2], "DD-r²SCAN": [2.0, 2.0, 1.4, -0.1, -0.1, 0.2], "r²SCAN": [1.9, 1.9, 1.4, -0.1, -0.1, 0.2]}, "relaxation_volume_Å3": {"HSE06": 3.2, "DD-r²SCAN": 3.8, "r²SCAN": 3.9}, "slopes_of_the_formation_energy": {"meV_per_%_of_biaxial_strain": {"(0 0 1)": {"HSE06": -24, "DD-r²SCAN": -28, "r²SCAN": -27}, "(0 1 0), (1 0 0)": {"HSE06": -13, "DD-r²SCAN": -17, "r²SCAN": -17}}, "meV_per_%_of_strain_under_uniaxial_stress": {"[1 1 0]": {"HSE06": -14, "DD-r²SCAN": -15, "r²SCAN": -15}, "[1 -1 0]": {"HSE06": -9, "DD-r²SCAN": -12, "r²SCAN": -11}, "[1 0 -1], [0 1 -1]": {"HSE06": -7, "DD-r²SCAN": -9, "r²SCAN": -9}, "[0 1 1], [1 0 1]": {"HSE06": -5, "DD-r²SCAN": -7, "r²SCAN": -7}}}}], "agreement_of_the_methods": "Each of the defect's volumes and slopes has 3 methods. Of the 6 that aren't close to zero, they agree on every sign, and their range is a median 19% of the largest size.", "series_in_HSE06": {"hydrostatic_pressure": {"volume_change_%": [-1.5, 0.0, 1.5], "pressure_GPa": [1.12, 0.0, -1.04], "band_gap_eV": [1.413, 1.285, 1.158], "charge_0": {"change_in_formation_energy_meV": [21, 0, -22], "mean_distance_from_Si_to_its_4_nearest_As_Å": [2.378, 2.389, 2.399], "mean_distance_from_Mg_to_its_4_nearest_As_Å": [2.535, 2.549, 2.563]}}, "biaxial_strain_on_(0 0 1)_unless_another_is_named": {"strain_%": [-2.0, -1.0, 0.0, 1.0, 2.0], "stress_GPa": [-2.67, -1.29, 0.0, 1.2, 2.32], "volume_change_per_unit_strain": 1.15, "band_gap_eV": [1.392, 1.342, 1.285, 1.114, 0.947], "charge_0": {"plane": ["(0 1 0)", "(0 1 0)", null, "(0 0 1)", "(0 0 1)"], "change_in_formation_energy_meV": [16, 10, 0, -25, -54], "mean_distance_from_Si_to_its_4_nearest_As_Å": [2.371, 2.38, 2.389, 2.396, 2.403], "mean_distance_from_Mg_to_its_4_nearest_As_Å": [2.528, 2.538, 2.549, 2.561, 2.573]}}, "uniaxial_stress_along_[1 1 0]_unless_another_is_named": {"strain_%": [-1.0, 0.0, 1.0], "stress_GPa": [-1.25, 0.0, 1.19], "volume_change_per_unit_strain": 0.56, "band_gap_eV": [1.27, 1.285, 1.2], "charge_0": {"direction": ["[0 1 1]", null, "[1 1 0]"], "change_in_formation_energy_meV": [4, 0, -15], "mean_distance_from_Si_to_its_4_nearest_As_Å": [2.384, 2.389, 2.391], "mean_distance_from_Mg_to_its_4_nearest_As_Å": [2.544, 2.549, 2.555]}}}, "run_times": ["HSE06 relaxation and search for lower states of the perfect supercell, in the DFT code (256 atoms): 90 s on one H200.", "HSE06 relaxation and search for lower states, in the DFT code (256 atoms): 114 s on one H100.", "HSE06 relaxations and searches for lower states under strain of the perfect supercell, in the DFT code, 5 runs (256 atoms): 169 to 315 s each on one H200.", "HSE06 relaxations and searches for lower states under strain, in the DFT code (256 atoms): 834 s on one H100.", "DD-r²SCAN relaxation and search for lower states of the perfect supercell, in the DFT code (256 atoms): 122 s on one H200.", "DD-r²SCAN relaxation and search for lower states, in the DFT code (256 atoms): 131 s on one H100.", "r²SCAN relaxation and search for lower states of the perfect supercell, in the DFT code (256 atoms): 281 s on 32 vCPUs (AMD EPYC).", "r²SCAN relaxation and search for lower states, in the DFT code (256 atoms): 594 s on 32 vCPUs (AMD EPYC 9755)."]}